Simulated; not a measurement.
{"subject": "Segregation of Na to the Σ3 (111)[1-10] symmetric tilt boundary of Cu (fcc)", "series": ["Guests at the Σ3 (111)[1-10] symmetric tilt boundary of Cu (fcc), in which the guest changes", "Na at the grain boundaries of Cu (fcc), in which the boundary changes", "Na at the Σ3 (111)[1-10] symmetric tilt boundary of fcc metals, in which the host changes"], "method": "Plane-wave PAW r²SCAN, at a cutoff of 450 eV, with no spin–orbit coupling, zero-point energy or entropy. The periodic cell has 144 sites and one guest for every 0.66 nm² of the boundary, 8.8 Å from its images. Its size is fixed, and its second boundary, whose atoms are held, is 12.4 Å away. The learned potential PET-MAD proposed forms at the boundary from 15 starts. r²SCAN relaxed 2 of those forms, mostly the likeliest to be lowest. The perfect crystal, in a cell of 108 sites, was searched likewise. The starts had the guest both on sites and in holes, and an atom that it replaces goes to the perfect crystal. A guest beside a vacancy wasn't tried, and a large one may lie lower there. Relaxations ran to 0.015 eV/Å, looser than the program's default, on 6 k-points with a Gaussian smearing of 0.25 eV. Each energy is a single point on 35 k-points, at a smearing of 0.15 eV, with a search for lower electronic states, extrapolated to no smearing. In those the program solves a few k-points and interpolates to the rest, which isn't its default, and the search's trials take a coarser mesh. The other cells' meshes are about as dense. The other methods are such single points on r²SCAN's lowest structures, scaled to their own volume of Cu: PBEsol (360 eV, lengths × 0.9964) and RPBE (360 eV, lengths × 1.0269). Neighbours are an element's atoms up to 1.25 times as far as its nearest. A segregation energy is a form's energy less that of the guest's lowest form in the perfect crystal, so a negative one means that the boundary binds it. Whether the guest would dissolve or precipitate isn't tested.", "known_errors": "In our tests on 14 cases in metals, twice the area moved the lowest segregation energy by 0.04 eV on average (6% of the mean size, and at most 0.20 eV), and the change in the work of separation by 0.05 eV on average (5% of the mean size, and at most 0.39 eV). Harder searches on other potentials found a form over 0.05 eV lower, in the bulk or at the boundary, in none of 40 random cases, and on the faces in 1 of 40.", "lab_check": "This sort missed its lab check, of segregation energies in metals. Differences between guests' enthalpies in one metal were off by 0.43 eV, or 139% of their measured size. The median of three of our higher-energy boundaries stood for a polycrystal. Ours is the lowest site's energy at 0 K, while a measurement is made hot, and averages over many sites.", "clean_boundary": {"method": "r²SCAN", "crystal": "fcc", "sigma": 3, "disorientation_deg": 60.0, "energy_J_m2": 0.024, "excess_volume_A": -0.0, "work_of_separation_J_m2": 3.15, "roomiest_hole_radius_A": 1.79, "roomiest_hole_radius_in_the_bulk_A": 1.79, "repeat_in_coincidence_cells": 1, "found_by": "A search of 3,379 trials on interatomic potentials, ranked by the learned PET-MAD, varied the grains' slide, the boundary's number of atoms and its repeat, at the crystal's composition. r²SCAN relaxed the lowest candidates, and this is the lowest of those that ended soundly, or the simplest that ties with it."}, "in_the_perfect_crystal": [{"form": "in place of Cu", "r²SCAN": {"site_without_the_guest": {"neighbours": "12 Cu at a mean 2.53 Å", "Voronoi_volume_A3": 11.4}, "guest_to_neighbours_A": {"Cu": [2.61, 2.61, 2.61, 2.61, 2.61, 2.61, 2.61, 2.61, 2.61, 2.61, 2.61, 2.61]}, "guest_Voronoi_volume_A3": 12.5, "largest_move_of_the_host_A": 0.08, "guest_Bader_charge_e": 0.74}}], "at_the_boundary": [{"form": "in place of Cu, on the plane", "such_places_per_nm2": 18.06, "r²SCAN": {"site_without_the_guest": {"neighbours": "12 Cu at a mean 2.53 Å", "Voronoi_volume_A3": 11.4}, "guest_to_neighbours_A": {"Cu": [2.6, 2.6, 2.6, 2.6, 2.6, 2.6, 2.61, 2.61, 2.62, 2.62, 2.62, 2.62]}, "guest_Voronoi_volume_A3": 12.5, "largest_move_of_the_host_A": 0.11, "guest_Bader_charge_e": 0.74, "segregation_energy_eV": 0.0}}, {"form": "in place of Cu, 2.1 Å from the plane", "such_places_per_nm2": 36.13, "r²SCAN": {"site_without_the_guest": {"neighbours": "12 Cu at a mean 2.53 Å", "Voronoi_volume_A3": 11.4}, "guest_to_neighbours_A": {"Cu": [2.6, 2.6, 2.6, 2.6, 2.6, 2.6, 2.61, 2.61, 2.61, 2.62, 2.62, 2.62]}, "guest_Voronoi_volume_A3": 12.5, "largest_move_of_the_host_A": 0.11, "guest_Bader_charge_e": 0.74, "segregation_energy_eV": 0.01}}], "lowest_form": {"segregation_energy_eV": {"r²SCAN": 0.0, "PBEsol": 0.0, "RPBE": 0.0}, "agreement": "In r²SCAN, PBEsol and RPBE the value is within 0.05 eV of zero."}, "cohesion": {"method": "The cell is parted at the weakest cut that was found for the clean boundary (others may be as weak) by 13 Å of vacuum, with a dipole correction, and relaxed. The change in the work of separation is the guest's energy on the faces less that in its lowest form at the boundary (Rice and Wang's measure), so a positive one strengthens it and a negative one embrittles it. This is ideal brittle parting, with no plasticity, and it matters only as far as the guest gathers there. r²SCAN relaxed 3 of the potential's forms on the faces.", "lab_check": "This sort passed its lab check, of the sign of a guest's effect on cohesion in metals. Most of those measurements are loose, and the size of the change is unchecked.", "with_the_guest_in_its_lowest_form_on_or_just_under_either_face": {"form": "added, 2.4 Å beyond the outermost plane of a face", "r²SCAN": {"guest_to_neighbours_A": {"Cu": [2.85, 2.85, 2.85]}, "largest_move_of_the_host_A": 0.05, "guest_Bader_charge_e": 0.82, "change_in_work_function_eV": -2.04, "segregation_energy_eV": -2.59}, "change_in_work_of_separation_eV_per_guest": {"r²SCAN": -2.59, "PBEsol": -2.69, "RPBE": -2.14}, "at_this_coverage": {"r²SCAN": {"J_m2": -0.62, "percent_of_the_clean_work": -19.8}}, "agreement": "The methods agree on the sign. In r²SCAN, PBEsol and RPBE it lowers the work of separation of the boundary. They span 0.55 eV, or 20% of the largest."}, "with_the_guest_left_where_that_cut_finds_it": {"form": "1.6 Å beyond the outermost plane of a face, with one Cu site left empty 1.6 Å away", "r²SCAN": {"site_without_the_guest": {"neighbours": "9 Cu at a mean 2.52 Å"}, "guest_off_that_site_A": 1.57, "guest_to_neighbours_A": {"Cu": [3.0, 3.01, 3.01, 3.01, 3.01, 3.01]}, "largest_move_of_the_host_A": 0.06, "guest_Bader_charge_e": 0.82, "change_in_work_function_eV": -1.11, "segregation_energy_eV": -1.99}, "change_in_work_of_separation_eV_per_guest": {"r²SCAN": -1.99, "PBEsol": -2.05, "RPBE": -1.68}, "at_this_coverage": {"r²SCAN": {"J_m2": -0.48, "percent_of_the_clean_work": -15.2}}, "agreement": "The methods agree on the sign. In r²SCAN, PBEsol and RPBE it lowers the work of this parting, which isn't the easiest. They span 0.37 eV, or 18% of the largest."}}, "structure": {"about": "The lowest form at the boundary, relaxed in r²SCAN, in Å, from the guest outwards. The boundary is normal to z.", "cell": [[7.585, -4.379, 0.0], [7.585, 4.379, 0.0], [0.0, 0.0, 24.772]], "atoms": "Na 0.00 0.00 0.00; Cu 2.60 0.02 0.00; Cu 1.31 2.24 0.00; Cu 1.28 -2.26 0.00; Cu -1.28 -2.26 0.00; Cu -1.32 2.24 0.00; Cu -2.60 0.02 0.00; Cu -1.30 0.75 2.14; Cu -1.30 0.75 -2.14; Cu 1.31 0.75 -2.14; Cu 0.01 -1.51 -2.14; Cu 1.31 0.75 2.14; Cu 0.01 -1.51 2.14; Cu 0.01 2.89 -2.06; Cu -2.50 -1.45 -2.06; Cu 0.01 2.89 2.06; Cu -2.50 -1.45 2.06; Cu 2.51 -1.45 -2.06; Cu 2.51 -1.45 2.06; Cu 3.78 -2.18 0.00; Cu 0.00 4.36 0.00; Cu -3.78 -2.18 0.00; Cu -3.80 0.74 2.08; Cu -3.80 0.74 -2.08; Cu 0.01 1.45 -4.16; Cu 3.81 0.74 -2.08; Cu -1.25 -0.74 -4.16; Cu 0.01 1.45 4.16; Cu -1.25 -0.74 4.16; Cu 3.81 0.74 2.08; Cu 1.28 -0.74 -4.16; Cu 1.28 -0.74 4.16; Cu 5.06 0.00 0.00; Cu -5.06 0.00 0.00; Cu -2.54 1.46 -4.17; Cu -2.54 1.46 4.17; Cu 2.56 1.46 -4.16; Cu 0.01 -2.95 -4.16; Cu 2.56 1.46 4.17; Cu 0.01 -2.95 4.17; Cu -5.03 -1.46 -2.08; Cu -5.03 -1.46 2.08; Cu -1.25 3.64 -4.14; Cu -1.25 3.63 4.14; Cu 5.04 -1.46 -2.08; Cu -3.78 -0.73 -4.14; Cu -3.77 -0.73 4.14; Cu 5.05 -1.46 2.08; Cu 1.28 3.63 -4.14; Cu -2.51 -2.92 -4.14; Cu 1.28 3.63 4.14; Cu -2.51 -2.92 4.14; Cu 3.80 -0.73 -4.14; Cu 3.80 -0.73 4.14; Cu 0.02 -0.01 -6.21; Cu 0.01 -0.01 6.21; Cu -6.32 0.71 2.08; Cu -6.32 0.71 -2.08; Cu -5.05 1.46 4.14; Cu -5.05 1.46 -4.14; Cu -1.25 2.18 -6.21; Cu -2.51 -0.01 -6.21; Cu -1.25 2.18 6.21; Cu -2.51 -0.01 6.21; Cu 6.33 0.71 -2.08; Cu 6.33 0.71 2.08; Cu 1.28 2.18 -6.21; Cu -1.25 -2.20 -6.21; Cu 1.28 2.18 6.21; Cu -1.25 -2.20 6.21; Cu 2.54 -0.01 6.21; Cu 2.54 -0.01 -6.21; Cu 1.28 -2.20 -6.21; Cu 1.28 -2.20 6.21; Cu 0.02 4.36 -6.21; Cu 0.01 4.36 6.21; Cu -3.77 -2.19 -6.21; Cu -3.77 -2.19 6.21; Cu -3.79 2.18 -6.21; Cu -3.79 2.18 6.21; Cu -5.04 -0.01 -6.20; Cu -5.04 -0.01 6.20; Cu 5.07 -0.01 -6.20; Cu 5.07 -0.01 6.20; Cu -1.25 0.72 -8.27; Cu -1.25 0.72 8.27; Cu 1.28 0.72 -8.27; Cu 0.02 -1.47 -8.27; Cu 1.28 0.72 8.27; Cu 0.02 -1.47 8.27; Cu 0.02 2.91 -8.27; Cu -2.51 -1.47 -8.27; Cu 0.02 2.91 8.27; Cu -2.51 -1.47 8.27; Cu 2.55 -1.47 -8.27; Cu 2.54 -1.47 8.27; Cu -2.51 2.91 -8.26; Cu -3.77 0.72 -8.26; Cu -2.51 2.91 8.26; Cu -3.78 0.72 8.26; Cu 3.81 0.72 8.26; Cu 3.81 0.72 -8.26; Cu -5.04 -1.47 -8.26; Cu -5.04 -1.47 8.26; Cu -6.30 0.72 -8.26; Cu -6.30 0.72 8.26; Cu 0.02 1.45 -10.32; Cu -1.24 -0.74 -10.32; Cu 0.02 1.45 10.32; Cu -1.24 -0.74 10.32; Cu 1.29 -0.74 -10.32; Cu 1.29 -0.74 10.32; Cu 6.34 0.72 8.26; Cu 6.34 0.72 -8.26; Cu -2.50 1.45 -10.32; Cu -2.51 1.45 10.32; Cu 2.55 1.45 -10.32; Cu 0.02 -2.93 -10.32; Cu 2.55 1.45 10.32; Cu 0.02 -2.93 10.32; Cu -1.24 3.63 -10.32; Cu -3.77 -0.74 -10.32; Cu -1.24 3.64 10.32; Cu -3.77 -0.74 10.32; Cu 1.29 3.63 -10.32; Cu 1.29 3.64 10.32; Cu 3.82 -0.74 -10.32; Cu 3.82 -0.74 10.32; Cu -5.03 1.45 -10.32; Cu -5.03 1.45 10.32; Cu 5.08 1.45 10.32; Cu 5.08 1.45 -10.32; Cu 0.03 -0.02 12.39; Cu -1.23 2.17 12.39; Cu -2.50 -0.02 12.39; Cu 1.29 2.17 12.39; Cu -1.23 -2.21 12.39; Cu 1.29 -2.21 12.39; Cu 2.56 -0.02 12.39; Cu -3.76 2.17 12.39; Cu 0.03 4.36 12.39; Cu 3.82 2.17 12.39; Cu -5.03 -0.02 12.39; Cu 5.09 -0.02 12.39"}, "run_times": ["relaxations with the learned potential PET-MAD, which propose the guest's sites, 3 runs (108 to 144 atoms): 90 to 171 s each on 16 vCPUs (AMD EPYC, Intel Xeon).", "r²SCAN relaxation, 8 runs (108 to 144 atoms): 95 to 987 s each on 8 vCPUs (AMD EPYC, Intel Xeon).", "r²SCAN single point, with a search for lower electronic states, in the DFT code, 6 runs (108 to 144 atoms): 354 to 1,094 s each on 16 vCPUs (AMD EPYC, Intel Xeon, Intel Xeon Platinum 8488C).", "PBEsol stresses of the perfect crystal, for its lattice, in the DFT code (1 atoms): 4 s on 16 vCPUs (AMD EPYC).", "PBEsol single point, with a search for lower electronic states, in the DFT code, 2 runs (108 atoms): 319 to 418 s each on 8 vCPUs (AMD EPYC).", "RPBE stresses of the perfect crystal, for its lattice, in the DFT code (1 atoms): 5 s on 16 vCPUs (AMD EPYC).", "RPBE single point, with a search for lower electronic states, in the DFT code, 2 runs (108 atoms): 466 to 1,382 s each on 8 vCPUs (AMD EPYC, Intel Xeon).", "PBEsol single point, with a search for lower electronic states, in the DFT code, 3 runs (144 to 145 atoms): 28 to 80 s each on one H100.", "PBEsol single point, with a search for lower electronic states, in the DFT code (144 atoms): 351 s on 16 vCPUs (AMD EPYC).", "RPBE single point, with a search for lower electronic states, in the DFT code, 3 runs (144 to 145 atoms): 29 to 43 s each on one H100.", "RPBE single point, with a search for lower electronic states, in the DFT code (144 atoms): 362 s on 16 vCPUs (AMD EPYC).", "r²SCAN relaxation (144 atoms): 144 s on 16 vCPUs (AMD EPYC).", "r²SCAN relaxation, 4 runs (144 to 145 atoms): 12 to 17 s each on one H100.", "r²SCAN single point, with a search for lower electronic states, in the DFT code, 3 runs (144 to 145 atoms): 64 to 83 s each on one H100.", "PBEsol single point, with a search for lower electronic states, in the DFT code (144 atoms): 35 s on one H200.", "RPBE single point, with a search for lower electronic states, in the DFT code (144 atoms): 42 s on one H200."]}